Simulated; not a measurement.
{"formula": "CaY2PdO6", "space_group": "P2_1/c", "property": "Bader charges", "method": {"name": "r²SCAN, with Bader's analysis of the density", "program": "our DFT code", "known_error": "In our tests on over 100 crystals, our DFT code's and VASP's mean charges of an element differed by 0.01 e in the median, and by about 0.3 e at most, in perchlorates, where our DFT code's match a calculation with all the electrons."}, "notes": ["A Bader charge is not an oxidation state: in a salt it's usually smaller, and in an alloy it also counts how the atoms share the space.", "Our own script averages the atoms' charges, and gives any maximum of the density on a bond between two like atoms of a non-metal or metalloid to those atoms.", "The remaining notes are on the crystal's structure and ground state.", "In our tests on compounds of Rh, Ir, Pd, Pt or Au with oxygen or a halogen, the gap in r²SCAN was typically 30 to 50% narrower than HSE06's, which may itself be too wide."], "caution": "The crystal's structure or ground state is in some doubt; see the notes after the results.", "values": {"mean_charges_e": {"Ca": 1.53, "Y": 2.23, "Pd": 1.49, "O": -1.25}, "mean_basin_volumes_Å3": {"Y": 12.7, "Ca": 10.7, "Pd": 10.7, "O": 13.1}}, "structure": {"cell": {"a": 5.441, "b": 5.82, "c": 9.636, "beta": 124.69}, "sites": [["Y", "4e", 0.2643, 0.066, 0.7421], ["Ca", "2a", 0, 0, 0], ["Pd", "2d", 0.5, 0, 0.5], ["O", "4e", 0.1309, 0.0724, 0.2698], ["O", "4e", 0.2554, 0.6765, 0.0567], ["O", "4e", 0.4132, 0.2121, 0.0826]], "relaxed_in": "r²SCAN", "starting_structure": "a guess, made by putting other elements into a known structure and scaling its cell"}, "ground_state": {"method": "r²SCAN", "program": "our DFT code", "energy_above_hull_meV_per_atom": 62, "magnetic_order": "none"}, "notes_on_the_results": {"notes": ["The remaining notes are on the crystal's structure and ground state.", "The crystal's relaxation moved far from the starting structure."]}, "run_times": {"this_property": ["Our DFT code, r²SCAN single point with Bader charges (20 atoms, 150 k-points): 9 s on 16 vCPUs (Intel Xeon)."]}}